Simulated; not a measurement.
{"material": "Pmmn Cu₃Ge(100) on P2₁2₁2₁ Ag₂SiO₃(010)", "family": "metals on semiconductors and insulators", "design": {"substrate": "Ag2SiO3", "film": "Cu3Ge", "fit": 1}, "method": "One abrupt interface between two stoichiometric slabs in vacuum, at 0 K, with the film strained to the substrate. Indices are on the axes of each space group's standard setting. Each crystal was relaxed beforehand in r²SCAN+rVV10 in VASP. The learned potential PET-MAD ranked its faces and endings, and with D3 chose the arrangement, and but for magnetic metals and some other magnets set the film's thinning and inner displacements and each slab's far face, which DFT holds as they are. r²SCAN+rVV10 in our DFT code (PAW, 480 eV, dipole correction) relaxed up to 6 Å on each side of the interface, and the same atoms of each slab alone, for up to three pairs of endings. The values are those of the pair with the highest work of separation less the cost of its two cuts, which is the potential's less what the bare slabs gain in DFT. Band edges are those of the unstrained bulk crystals in HSE06, plus any spin–orbit shift from r²SCAN in VASP, lined up by the atoms' potentials in each slab's middle, and followed to the interface along any field there.", "check_against_measurements": {"summary": "The barriers were compared with published measurements on 249 pairs, whatever face was measured and with a pair's two barriers related by its measured gap, and were 0.45 eV off for electrons and 0.53 for holes (root mean square), with the largest misses on wide gaps. Their differences between two substrates under one metal beat predicting none, though for electrons only narrowly without the gaps of over 5 eV, but those between two metals on one substrate didn't: they were 0.44 eV off against 0.38, though 70% of those measured at 0.2 eV or more had the right sign. The works were compared with those of 62 pairs, mostly from liquid drops on ceramics or glass and then raised by 28% (the median by which the solid metals' calculated surface energies exceed their liquids' measured surface tensions), and were 0.76 J/m² too high on average, most of all on nitrides, SiC and diamond, and their differences were worse than predicting none (1.04 against 0.54 J/m²). The dipole is unchecked. Where two metals' barriers were calculated to differ by 0.65 eV or more, the measured difference was typically a third of that, so a ranking of metals is the calculation's, and may not hold in real contacts. The 25 electron barriers that were calculated at 0.6 eV or less, with 1.5 eV or more for holes, were 0.5 eV too low on average. About a fifth of the library was added after this comparison: most of its magnets, ordered alloys and semimetals, every crystal of over 24 atoms, and those with Pr, Nd or a noble gas. Eleven electron barriers with those metals, seven of them Cr's, were then 0.77 eV off, or 0.43 without Cr on BN, which was 2.2 eV too low. Three more were stopped unfinished.", "properties": {"electron barrier": {"bar": "missed, with an error in a change of substrate of 0.63 eV, against a bar of 0.40 and 1.31 for predicting no change", "least_change_taken_as_resolved": "0.65 eV"}, "hole barrier": {"bar": "missed, with an error in a change of substrate of 0.80 eV, against a bar of 0.40 and 1.71 for predicting no change", "least_change_taken_as_resolved": "0.8 eV"}}, "failed": {"a barrier's change between two metals on one substrate": "an error of 0.44 eV, against a bar of 0.40 and 0.38 for predicting no change", "work of separation": "an error in a change of 1.04 J/m², against a bar of 0.45 and 0.54 for predicting no change"}}, "known_limit": "Against measurements of liquid metals on crystals with a gap, this method's works of separation did worse than predicting no change. They are those of ideal, clean faces, and can be many times the measured ones, above all on diamond, SiC and nitrides.", "warnings": ["Nothing tests how far the two crystals would react in time, or whether this interface could be grown. Other faces, endings or oxygen contents can give very different values."], "caution": "Some of these results are doubtful; see the notes after them.", "substrate": {"formula": "Ag2SiO3", "space_group": "P2_12_12_1", "lattice_lengths_A": [4.551, 6.998, 9.953], "face": "(010)", "cells_in_the_ending": 1, "outer_planes_before_relaxing": "AgO, AgSiO at 1.7 Å, O at 2.0 Å, O₂ at 3.0 Å (the cut goes through a plane of Ag₂O, and leaves it partly filled, with AgO)", "on_the_relaxed_bare_face": "each element's outermost atom lies at a depth of 0.0 Å for O, 0.3 Å for Ag and 1.5 Å for Si", "hse06_gap_eV": 2.02, "r2scan_rvv10_gap_without_spin_orbit_coupling_eV": 0.99, "spin_orbit_coupling_included": true, "bare_ionisation_energy_eV": 6.86, "bare_electron_affinity_eV": 4.84}, "film": {"formula": "Cu3Ge", "space_group": "Pmmn", "lattice_lengths_A": [4.158, 5.218, 4.519], "face": "(100)", "cells_in_the_ending": 1, "outer_planes_before_relaxing": "Cu₃Ge, Cu₃Ge at 2.1 Å", "on_the_relaxed_bare_face": "each element's outermost atom lies at a depth of 0.0 Å for Ge and 0.1 Å for Cu", "note": "The lattice lengths are the unstrained crystal's, and the bare levels the strained film's.", "bare_work_function_eV": 4.88}, "fit": "2 cells of Cu₃Ge(100) on 1 of Ag₂SiO₃(010), with [001] along [100], in 45.3 Å² and 132 atoms; the film is strained by +0.7% and −4.6% in the plane and +2.1% along its normal", "values": {"electron_barrier_eV": 0.2, "hole_barrier_eV": 1.82, "work_of_separation_J_per_m2": 1.63, "shortest_distance_across_A": 1.97, "interface_dipole_eV": -0.15}, "standard_errors": {"electron_barrier_eV": 0.2, "hole_barrier_eV": 0.2, "interface_dipole_eV": 0.2}, "definitions": {"electron_barrier_eV": "The substrate's conduction edge less the Fermi level.", "hole_barrier_eV": "The Fermi level less the substrate's valence edge.", "work_of_separation_J_per_m2": "The energy to part the interface into two relaxed slabs, with the film still strained.", "shortest_distance_across_A": "The shortest distance between an atom of the substrate and one of the film.", "interface_dipole_eV": "How far joining raises the film's levels against the substrate's, from where a common vacuum level puts them.", "standard_errors": "Rough allowances for tied endings, a field in a slab, charge in r²SCAN's bands or a semimetal's gap on the k-mesh. They aren't statistical, and leave out the method's own error."}, "search": ["the learned potential PET-MAD, with D3's dispersion, relaxed 32 placings, and has a work of separation of 1.75 J/m² for this one", "Ag₂SiO₃ ends, before relaxing and in one cell of its face, in AgO, AgSiO at 1.7 Å, O at 2.0 Å, O₂ at 3.0 Å (the cut goes through a plane of Ag₂O, and leaves it partly filled, with AgO)", "Cu₃Ge ends, before relaxing and in one cell of its face, in Cu₃Ge, Cu₃Ge at 2.1 Å"], "other_endings": [], "bonding": "shortest distance across 1.97 Å (Cu–O, the film's atom first); contacts within 1.17 times their covalent radii and 0.7 Å of both atoms' shortest: Cu–O 6.6 per nm² at 1.97–2.13 Å, Cu–Ag 13.2 per nm² at 2.48–2.89 Å, Ge–Ag 2.2 per nm² at 2.62 Å", "structure": {"cell_A": [[4.551, 0.0, 0.0], [0.0, 9.953, 0.0], [0.0, 0.0, 50.4]], "symbols": "Ag O Ag Si O O O O Si Ag Ag O O Ag Ag Si O O O O Si Ag Ag O O Ag Ag Si O O O O Si Ag Ag O O Ag Ag Si O O O O Si Ag Ag O O Ag Ag Si O O O O Si Ag Ag O O Ag Ag Si O O O O Si Ag Ag O O Ag Ag Si O O O O Si Ag O Ag Cu Cu Cu Ge Cu Cu Cu Ge Cu Cu Cu Ge Cu Cu Cu Ge Cu Cu Cu Ge Cu Cu Cu Ge Cu Cu Cu Ge Cu Cu Cu Ge Cu Cu Cu Ge Cu Cu Cu Ge Cu Cu Cu Ge Cu Cu Cu Ge", "substrate_atoms": 84, "positions_from_the_learned_potential_A": [[1.98, 6.81, 6.84], [0.23, 5.71, 6.52], [0.62, 8.76, 8.3], [4.21, 5.6, 8.0], [3.55, 7.1, 8.34], [3.06, 4.46, 8.22], [0.78, 5.33, 9.19], [1.32, 2.73, 9.35], [1.98, 4.21, 9.42], [2.67, 1.15, 9.55], [2.32, 7.5, 10.05], [4.14, 9.67, 10.06], [2.63, 4.5, 10.88], [4.45, 2.78, 11.1], [4.12, 5.96, 11.47], [0.22, 9.34, 11.5], [0.86, 7.84, 11.6], [1.37, 0.5, 11.85], [3.65, 9.44, 12.7], [3.2, 2.1, 12.94], [2.51, 0.63, 13.03], [1.83, 3.81, 13.09], [2.18, 7.18, 13.35], [0.41, 5.34, 13.56], [1.86, 0.36, 14.48], [0.1, 2.2, 14.68], [0.45, 8.78, 14.95], [4.32, 5.61, 15.0], [3.62, 7.08, 15.09], [3.18, 4.46, 15.34], [0.9, 5.49, 16.2], [1.35, 2.88, 16.44], [2.04, 4.35, 16.53], [2.72, 1.17, 16.59], [2.37, 7.75, 16.85], [4.14, 9.59, 17.06], [2.69, 4.61, 17.97], [4.45, 2.77, 18.18], [4.1, 6.15, 18.44], [0.23, 9.32, 18.5], [0.93, 7.85, 18.59], [1.38, 0.51, 18.84], [3.65, 9.44, 19.69], [3.2, 2.1, 19.94], [2.51, 0.63, 20.03], [1.83, 3.81, 20.08], [2.18, 7.18, 20.35], [0.41, 5.34, 20.55], [1.86, 0.36, 21.47], [0.1, 2.2, 21.68], [0.45, 8.78, 21.94], [4.32, 5.61, 22.0], [3.62, 7.08, 22.09], [3.18, 4.46, 22.33], [0.9, 5.49, 23.19], [1.35, 2.88, 23.44], [2.04, 4.35, 23.53], [2.72, 1.17, 23.58], [2.37, 7.75, 23.85], [4.14, 9.59, 24.05], [2.69, 4.61, 24.97], [4.45, 2.77, 25.18], [4.1, 6.15, 25.44], [0.23, 9.32, 25.5], [0.93, 7.85, 25.58], [1.35, 0.5, 25.89], [3.65, 9.43, 26.69], [3.12, 2.12, 26.88], [2.51, 0.62, 27.05], [1.78, 3.97, 27.05], [2.25, 7.2, 27.37], [0.44, 5.61, 27.67], [2.0, 0.34, 28.55], [4.45, 2.45, 28.5], [0.55, 8.86, 29.02], [4.32, 5.82, 29.11], [3.65, 7.3, 29.25], [3.14, 4.7, 29.33], [0.87, 5.58, 30.31], [1.29, 2.93, 29.98], [1.93, 4.34, 30.37], [3.13, 8.54, 31.05], [2.48, 4.26, 31.9], [1.78, 0.95, 30.84], [3.85, 1.64, 43.77], [1.58, 7.86, 43.72], [1.58, 0.38, 43.72], [3.84, 9.1, 43.88], [0.74, 9.1, 41.63], [3.05, 7.87, 41.64], [3.06, 0.38, 41.64], [0.81, 1.63, 41.66], [3.85, 1.63, 39.54], [1.57, 7.85, 39.54], [1.57, 0.39, 39.54], [3.82, 9.1, 39.51], [0.77, 9.12, 37.44], [3.04, 7.86, 37.45], [3.02, 0.39, 37.41], [0.8, 1.63, 37.42], [3.84, 1.62, 35.29], [1.52, 7.86, 35.4], [1.56, 0.37, 35.21], [3.85, 9.12, 35.34], [0.84, 9.09, 32.7], [3.0, 7.89, 33.44], [3.1, 0.34, 33.1], [0.77, 1.61, 33.16], [3.85, 6.61, 43.77], [1.58, 2.89, 43.72], [1.58, 5.36, 43.72], [3.84, 4.12, 43.88], [0.74, 4.12, 41.63], [3.05, 2.9, 41.64], [3.06, 5.35, 41.64], [0.81, 6.61, 41.66], [3.85, 6.61, 39.54], [1.57, 2.87, 39.54], [1.57, 5.37, 39.54], [3.82, 4.12, 39.51], [0.79, 4.11, 37.41], [3.06, 2.87, 37.41], [3.05, 5.35, 37.44], [0.8, 6.6, 37.47], [3.86, 6.61, 35.4], [1.61, 2.85, 35.3], [1.62, 5.39, 35.33], [3.87, 4.11, 35.3], [0.83, 4.16, 33.26], [3.13, 2.8, 33.14], [3.19, 5.49, 33.26], [0.77, 6.71, 33.23]], "relaxed_positions_A": [[1.98, 6.81, 6.84], [0.23, 5.71, 6.52], [0.62, 8.76, 8.3], [4.21, 5.6, 8.0], [3.55, 7.1, 8.34], [3.06, 4.46, 8.22], [0.78, 5.33, 9.19], [1.32, 2.73, 9.35], [1.98, 4.21, 9.42], [2.67, 1.15, 9.55], [2.32, 7.5, 10.05], [4.14, 9.67, 10.06], [2.63, 4.5, 10.88], [4.45, 2.78, 11.1], [4.12, 5.96, 11.47], [0.22, 9.34, 11.5], [0.86, 7.84, 11.6], [1.37, 0.5, 11.85], [3.65, 9.44, 12.7], [3.2, 2.1, 12.94], [2.51, 0.63, 13.03], [1.83, 3.81, 13.09], [2.18, 7.18, 13.35], [0.41, 5.34, 13.56], [1.86, 0.36, 14.48], [0.1, 2.2, 14.68], [0.45, 8.78, 14.95], [4.32, 5.61, 15.0], [3.62, 7.08, 15.09], [3.18, 4.46, 15.34], [0.9, 5.49, 16.2], [1.35, 2.88, 16.44], [2.04, 4.35, 16.53], [2.72, 1.17, 16.59], [2.37, 7.75, 16.85], [4.14, 9.59, 17.06], [2.69, 4.61, 17.97], [4.45, 2.77, 18.18], [4.1, 6.15, 18.44], [0.23, 9.32, 18.5], [0.93, 7.85, 18.59], [1.38, 0.51, 18.84], [3.65, 9.44, 19.69], [3.2, 2.1, 19.94], [2.51, 0.63, 20.03], [1.83, 3.81, 20.08], [2.18, 7.18, 20.35], [0.41, 5.34, 20.55], [1.86, 0.36, 21.47], [0.1, 2.2, 21.68], [0.45, 8.78, 21.94], [4.32, 5.61, 22.0], [3.62, 7.08, 22.09], [3.18, 4.46, 22.33], [0.9, 5.49, 23.19], [1.35, 2.88, 23.44], [2.04, 4.35, 23.53], [2.72, 1.17, 23.58], [2.37, 7.75, 23.85], [4.14, 9.59, 24.05], [2.69, 4.61, 24.97], [4.45, 2.77, 25.18], [4.1, 6.15, 25.44], [0.23, 9.32, 25.5], [0.93, 7.85, 25.58], [1.35, 0.51, 25.88], [3.64, 9.44, 26.68], [3.12, 2.12, 26.88], [2.51, 0.63, 27.05], [1.78, 3.97, 27.04], [2.23, 7.22, 27.38], [0.44, 5.62, 27.62], [1.99, 0.35, 28.54], [4.47, 2.44, 28.48], [0.54, 8.88, 29.02], [4.33, 5.82, 29.07], [3.65, 7.3, 29.21], [3.15, 4.7, 29.29], [0.88, 5.59, 30.26], [1.31, 2.94, 29.94], [1.94, 4.34, 30.34], [3.09, 8.52, 31.03], [2.49, 4.26, 31.86], [1.76, 0.96, 30.85], [3.84, 1.64, 43.83], [1.57, 7.87, 43.78], [1.58, 0.39, 43.78], [3.83, 9.11, 43.94], [0.73, 9.11, 41.69], [3.05, 7.88, 41.7], [3.05, 0.38, 41.7], [0.8, 1.64, 41.72], [3.84, 1.64, 39.61], [1.57, 7.86, 39.6], [1.57, 0.4, 39.6], [3.81, 9.1, 39.57], [0.77, 9.13, 37.45], [3.04, 7.86, 37.5], [3.02, 0.4, 37.44], [0.79, 1.64, 37.48], [3.84, 1.61, 35.29], [1.53, 7.85, 35.43], [1.57, 0.37, 35.25], [3.85, 9.11, 35.33], [0.82, 9.1, 32.69], [2.99, 7.88, 33.42], [3.09, 0.33, 33.08], [0.78, 1.62, 33.19], [3.84, 6.62, 43.83], [1.57, 2.89, 43.78], [1.58, 5.37, 43.78], [3.83, 4.13, 43.94], [0.73, 4.13, 41.69], [3.05, 2.9, 41.7], [3.05, 5.36, 41.7], [0.8, 6.62, 41.72], [3.84, 6.62, 39.61], [1.57, 2.88, 39.6], [1.57, 5.38, 39.6], [3.81, 4.13, 39.57], [0.8, 4.12, 37.44], [3.05, 2.88, 37.45], [3.05, 5.35, 37.48], [0.79, 6.61, 37.51], [3.85, 6.61, 35.41], [1.63, 2.85, 35.31], [1.63, 5.39, 35.33], [3.88, 4.11, 35.32], [0.86, 4.15, 33.24], [3.16, 2.8, 33.11], [3.21, 5.47, 33.24], [0.77, 6.72, 33.24]], "largest_force_eV_per_A": 0.022}, "notes_on_the_results": {"warnings": ["Ag₂SiO₃'s bare levels, and so the dipole, are those of its partly filled plane, and may be far from a real surface's. So may the line-up, where the crystals hardly bond.", "The Fermi level has reached r²SCAN's own conduction band, whose carriers hold it back, so the barriers are less sure. The edges are read just behind the relaxed atoms.", "The joined cell has rearranged, moving an atom of Ag in Ag₂SiO₃ by 2.9 Å, and another search could end elsewhere.", "The crystals have begun to react or mix, and the values include that. These atoms have lost at least half of their shortest bonds to their own crystal, and are bonded to the other: 1 Ag of Ag₂SiO₃ (from O to Cu)."]}, "run_times": ["structure search with the learned potential PET-MAD and D3 (132 atoms): 447 s on 16 vCPUs (Intel Xeon).", "r²SCAN+rVV10 potentials and edges of a bulk crystal in our DFT code (24 atoms): 16 s on 16 vCPUs (AMD EPYC).", "HSE06 band edges of a bulk crystal in our DFT code (24 atoms): 9 s on 60 vCPUs (AMD EPYC).", "r²SCAN+rVV10 relaxation of a slab in our DFT code, 3 runs (48 to 132 atoms): 121 to 755 s each on 16 vCPUs (Intel Xeon).", "r²SCAN+rVV10 single point of a slab in our DFT code, 3 runs (48 to 132 atoms): 128 to 720 s each on 16 vCPUs (AMD EPYC, Intel Xeon)."]}